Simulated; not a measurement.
{"formula": "Hf(SeO3)2", "space_group": "P2_1/c", "property": "elastic stiffness", "method": {"name": "r²SCAN, from the stresses under strains of about 1% with the atoms relaxed, at 0 K", "program": "dft", "known_error": "In our tests of r²SCAN on semiconductors and insulators without moments, the bulk modulus was typically 6% from the measured one (167 crystals), and the shear modulus 4%, mostly too high (57)."}, "notes": ["The constants are the independent ones, in Voigt's notation, with x along a and y in the plane of a and b.", "The first three moduli are a polycrystal's, as Hill's means of Reuss's and Voigt's bounds, and they give the sound speeds and the Debye temperature. The hydrostatic bulk modulus is a single crystal's, in the limit of zero pressure. The minimum conductivity is Cahill's estimate of what vibrations alone would carry in the same solid fully disordered, at high temperature, and isn't the crystal's.", "An elastically stable crystal can still have unstable vibrations.", "The values leave out spin–orbit coupling.", "The remaining notes are on the crystal's structure and ground state.", "The gap in r²SCAN is typically 20 to 30% too narrow, by our tests."], "caution": "Some of these results are doubtful; see the notes after them.", "structure": {"cell": {"a": 4.967, "b": 8.664, "c": 7.013, "beta": 110.53}, "sites": [["Hf", "2a", 0, 0, 0], ["Se", "4e", 0.351, 0.1337, 0.6651], ["O", "4e", 0.106, 0.0431, 0.7436], ["O", "4e", 0.241, 0.1802, 0.16], ["O", "4e", 0.3576, 0.6428, 0.6167]], "relaxed_in": "r²SCAN", "starting_structure": "a guess, made by putting other elements into another crystal's structure, and relaxing or resizing it with learned potentials"}, "values": {"bulk_modulus_GPa": 41.6, "shear_modulus_GPa": 23.2, "young_modulus_GPa": 58.8, "poisson_ratio": 0.26, "elastically_stable": true, "elastic_constants_GPa": {"C11": 90.8, "C12": 43.7, "C13": 26.6, "C22": 98.9, "C23": 42.1, "C33": 50.3, "C44": 50.7, "C55": 30.3, "C66": 31.1, "C15": 27.2, "C25": 30.8, "C35": 13.7, "C46": 32.1}, "density_g_per_cm3": 5.08, "hydrostatic_bulk_modulus_GPa": 31.5, "bulk_modulus_bounds_GPa": [31.5, 51.6], "shear_modulus_bounds_GPa": [15.5, 30.9], "universal_anisotropy_index": 5.6, "bulk_over_shear_modulus": 1.79, "young_moduli_along_x_y_z_GPa": [60.8, 48.8, 31.4], "linear_compressibilities_along_x_y_z_per_TPa": [10.3, 5.85, 15.6], "longitudinal_sound_speed_km_per_s": 3.78, "transverse_sound_speed_km_per_s": 2.14, "mean_sound_speed_km_per_s": 2.38, "debye_temperature_K": 283, "minimum_lattice_thermal_conductivity_W_per_m_K": 0.71}, "ground_state": {"method": "r²SCAN", "program": "dft", "energy_above_hull_meV_per_atom": 0, "magnetic_order": "none"}, "notes_on_the_results": {"notes": ["The crystal is so anisotropic that its polycrystal's moduli are only a rough guide."]}, "run_times": {"this_property": ["r²SCAN relaxation in a fixed cell for the elastic constants, 9 runs (18 atoms, 72 k-points): from 13 s (3 steps) to 28 s (6 steps) on 16 vCPUs (AMD EPYC), summing to 3.3 min."]}}